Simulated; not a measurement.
{"title": "Diffusion of Pd through Ni₃Si, as an interstitial", "series": ["Guests in Ni₃Si, between the sites", "Pd in silicides, between the sites"], "method": "Plane-wave PAW DFT in our DFT code, in a neutral periodic cell of the ideal crystal, of fixed size, at 0 K, with no zero-point energy or spin–orbit coupling. The learned potential PET-MAD-S 1.6 proposed starting structures, and gives none of the values. r²SCAN relaxed them with quicker settings: a 2×2×2 k-mesh, a smearing of 0.2 eV, coarser grids, larger cores for a host's late metals, and plane waves that fade out around 390 eV. r²SCAN's energies are single points at those structures, on a 7×7×7 mesh (interpolated from a coarser one) with that cutoff at 510 eV and a search for lower electronic and magnetic states, and are extrapolated from a smearing of 0.1 eV to none. PBEsol, RPBE and optB86b-vdW gave single points on the coarse mesh, with spin only where r²SCAN has moments and with those structures stretched to each one's own lattice, and take r²SCAN's correction for the mesh.", "search": "The potential found 9 forms and tried 80 paths between them. r²SCAN then made 22 relaxations, screened the saddles that could matter by single points, and made 13 climbing-image elastic bands, from bent starts. No saddle's vibrations were calculated. The search lets the guest push out a host atom that stays near, but adds no other defect to the ideal crystal. This is diffusion through the perfect lattice, while in a real film grain boundaries are often much faster.", "definitions": "The migration barrier is the highest saddle of the lowest path found on which the guest can travel without end, over the defect's lowest form. The highest saddle over the guest's own element is the solution energy plus the barrier. The guest comes from face-centred cubic Pd. A relaxation volume is by how much the defect would swell a free crystal, and directions are on the conventional cell's three axes.", "known_errors": "Interstitials' barriers in compounds haven't been checked against measurements. In tests, a final mesh 1.6 times as dense moved 9 barriers by 0.01 eV on average (0.4% of their size, and 0.03 eV at most), and 21 vacancies' formation energies by 0.03 eV on average (1.4% of their size, and 0.13 eV at most). Cells of twice the size moved 14 barriers by 0.09 eV on average (3.0% of their size, and 0.39 eV at most), and 12 vacancies' formation energies by 0.07 eV on average (2.3% of their size, and 0.29 eV at most). VASP in our DFT code's place moved 7 barriers by 0.01 eV on average (0.3% of their size, and 0.02 eV at most), and 4 vacancies' formation energies by 0.01 eV on average (0.3% of their size, and 0.02 eV at most). The search can miss a lower path or form. Of 53 routes that a test searched again, twice as hard and with other potentials, 4 ended with a saddle or a resting form over 0.1 eV lower, and 2 with one that much higher, by up to 23% of the barrier. ", "host": {"name": "Ni₃Si", "structure": "Cu₃Au type", "space_group": "Pm-3m (221)", "r²SCAN lattice constants, Å": [3.464, 3.464, 3.464], "r²SCAN bulk modulus, GPa": 240, "supercell": "108 sites, at least 10.39 Å from their images", "formation energy, eV per atom": {"r²SCAN": -0.43, "PBEsol": -0.53, "RPBE": -0.43, "optB86b-vdW": -0.45}, "r²SCAN mean Bader charges, e": {"Ni": -0.16, "Si": 0.47}, "r²SCAN chemical potentials, in eV from the pure elements'": {"Ni-rich": {"Ni": 0.0, "Si": -1.74}, "Si-rich": {"Ni": -0.58, "Si": 0.0}}}, "values": {"migration barrier, eV": {"r²SCAN": 1.47, "PBEsol": 1.47, "RPBE": 1.21, "optB86b-vdW": 1.34}, "solution energy, eV": {"r²SCAN": 3.94, "PBEsol": 3.81, "RPBE": 3.32, "optB86b-vdW": 3.48}, "highest saddle over the guest's own element, eV": {"r²SCAN": 5.41, "PBEsol": 5.28, "RPBE": 4.53, "optB86b-vdW": 4.82}, "directions": "That barrier is for travel in all three dimensions.", "agreement": "r²SCAN, PBEsol, RPBE and optB86b-vdW put the migration barrier from 1.21 to 1.47 eV, a spread of 18% of r²SCAN's value."}, "rates": {"about": "Each is log₁₀ of a rate in s⁻¹, as ν exp(−E/kT) with that functional's energy. ν is 2.4 THz, the frequency in a sine-shaped well of the limiting hop's r²SCAN height, length and mass. That leaves out the entropy and the number of equivalent hops, which can add two or more decades, and an error of 0.1 eV is 0.75 decades at 400 °C.", "one interstitial's passages over the highest saddle": {"100 °C": {"r²SCAN": -7.5, "PBEsol": -7.5, "RPBE": -4.0, "optB86b-vdW": -5.7}, "400 °C": {"r²SCAN": 1.4, "PBEsol": 1.3, "RPBE": 3.3, "optB86b-vdW": 2.4}, "800 °C": {"r²SCAN": 5.5, "PBEsol": 5.4, "RPBE": 6.7, "optB86b-vdW": 6.1}}}, "the lowest form, in r²SCAN": {"form": "The guest is on a site of Ni, 0.07 Å from its centre. Empty or shared site: Ni (2.4 Å from the guest). An atom of Ni (2.6 Å from the guest) lies off the sites, 2.04 Å from an atom of Ni. An atom of Ni (2.6 Å from the guest) lies off the sites, 2.04 Å from an atom of Ni.", "guest's nearest atoms' distances, Å": {"Ni": [2.54, 2.54, 2.55, 2.55, 2.55, 2.56, 2.56, 2.6, 2.6], "Si": [2.55, 2.55, 2.57, 2.57]}, "guest's Bader charge, e": -0.41, "guest's Bader volume, Å³": 14.0, "guest's moment, μB": 0.01, "relaxation volume, Å³": 23.6, "atoms around the guest (x y z from it, Å)": "Ni 0.00 -1.72 -1.87; Ni 0.00 1.85 1.74; Ni 0.00 1.78 -1.82; Ni 1.76 0.04 -1.85; Ni -1.76 0.04 -1.85; Si -1.78 1.83 -0.07; Si 1.78 1.83 -0.07; Ni 1.85 0.34 1.73; Ni -1.85 0.34 1.73; Si -1.87 -1.73 -0.30; Si 1.87 -1.73 -0.30; Ni -1.02 -1.70 1.69; Ni 1.02 -1.70 1.69; Ni 0.00 -3.36 -0.01; Ni 0.00 -0.02 3.37; Ni 3.47 0.06 -0.07; Ni -3.47 0.06 -0.07; Ni 0.00 3.48 -0.06"}, "the highest saddle, in r²SCAN": {"on a hop in which": "the guest moves 1.89 Å, an atom of Ni moves 1.76 Å and an atom of Ni moves 1.76 Å", "guest's nearest atoms' distances, Å": {"Ni": [2.21, 2.21, 2.41, 2.41, 2.56, 2.56], "Si": [2.23, 2.23]}, "guest's Bader charge, e": -1.01, "guest's Bader volume, Å³": 15.1, "guest's moment, μB": 0.09, "relaxation volume, Å³": 27.5, "atoms around the guest (x y z from it, Å)": "Ni 2.15 0.00 0.50; Ni -0.50 0.00 -2.15; Si -0.55 -2.09 0.55; Si -0.55 2.09 0.55; Ni -2.35 0.00 0.53; Ni -0.53 0.00 2.35; Ni 1.34 -1.73 -1.34; Ni 1.34 1.73 -1.34; Ni -2.14 -1.70 -1.27; Ni -2.14 1.70 -1.28; Ni 1.28 -1.70 2.14; Ni 1.28 1.70 2.14; Ni 1.50 0.00 -3.14; Ni 3.14 0.00 -1.50"}, "path": {"about": "Energies here are r²SCAN's with the quicker settings, over form A, which is the lowest with the final ones. These hops can be repeated without end, and each round advances the guest by 2.45 Å along [1 0 -1] on average.", "forms": {"A": {"energy, eV": 0.0, "form": "The guest is on a site of Ni, 0.07 Å from its centre. Empty or shared site: Ni (2.4 Å from the guest). An atom of Ni (2.6 Å from the guest) lies off the sites, 2.04 Å from an atom of Ni. An atom of Ni (2.6 Å from the guest) lies off the sites, 2.04 Å from an atom of Ni."}, "B": {"energy, eV": 0.61, "form": "The guest is on a site of Ni, 0.33 Å from its centre. Empty or shared site: Ni (2.7 Å from the guest). An atom of Ni (2.3 Å from the guest) lies off the sites, 2.02 Å from an atom of Ni. An atom of Ni (3.5 Å from the guest) lies off the sites, 2.02 Å from an atom of Ni."}, "C": {"energy, eV": 0.23, "form": "The guest is on a site of Ni, 0.03 Å from its centre. Empty or shared site: Ni (3.4 Å from the guest). An atom of Ni (2.5 Å from the guest) lies off the sites, 2.02 Å from an atom of Ni. An atom of Ni (4.5 Å from the guest) lies off the sites, 2.02 Å from an atom of Ni."}, "D": {"energy, eV": 0.44, "form": "The guest is on a site of Ni, 0.05 Å from its centre. Empty or shared site: Ni (3.5 Å from the guest). An atom of Ni (3.7 Å from the guest) lies off the sites, 2.03 Å from an atom of Ni. An atom of Ni (3.7 Å from the guest) lies off the sites, 2.03 Å from an atom of Ni."}}, "hops": [{"from": "B", "to": "C", "in which": "an atom of Ni moves 0.96 Å", "top, eV": 0.63}, {"from": "C", "to": "B", "in which": "an atom of Ni moves 0.96 Å", "top, eV": 0.63}, {"from": "B", "to": "D", "in which": "an atom of Ni moves 1.02 Å", "top, eV": 0.8}, {"from": "D", "to": "B", "in which": "an atom of Ni moves 1.02 Å", "top, eV": 0.8}, {"from": "B", "to": "B", "in which": "the guest moves 1.89 Å, an atom of Ni moves 1.76 Å and an atom of Ni moves 1.76 Å", "top, eV": 1.48}]}, "run_times": ["r²SCAN relaxation of the perfect supercell, in our DFT code (108 atoms): 38 s on 16 vCPUs (AMD EPYC).", "r²SCAN single points at the full cutoff, on the fine mesh with a search for lower electronic states, and on the coarse mesh, in our DFT code, 3 runs (108 to 109 atoms): 80 to 88 s each on one H100.", "single points in PBEsol, RPBE, optB86b-vdW, in our DFT code, 2 runs (108 to 109 atoms): 28 to 42 s each on one H100.", "relaxations of a reference crystal or molecule in each functional, in our DFT code, 8 runs (1 to 8 atoms): 6 to 22 s each on 8 vCPUs (AMD EPYC, Intel Xeon).", "a search for forms and paths with the learned potential PET-MAD-S 1.6, which only proposes structures (109 atoms): 5,814 s on 8 vCPUs (Intel Xeon).", "a stretch of the search for the lowest path, which is many r²SCAN relaxations and elastic bands, in our DFT code (109 atoms): 438 s on one H100."]}